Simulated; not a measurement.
{"material": "F-43m InP(110) on P-4m2 HgCdTe₂(100) [zincblende (110)]", "family": "junctions of semiconductors and insulators", "design": {"substrate": "HgCdTe2", "film": "InP", "fit": 1}, "method": "One abrupt interface between two stoichiometric slabs in vacuum, at 0 K, with the film strained to the substrate. Indices are on the axes of each space group's standard setting. Each crystal was relaxed beforehand in r²SCAN+rVV10 in VASP. The learned potential PET-MAD ranked its faces and endings, and with D3 chose the arrangement, and but for magnetic metals and some other magnets set the film's thinning and inner displacements and each slab's far face, which DFT holds as they are. r²SCAN+rVV10 in our DFT code (PAW, 480 eV, dipole correction) relaxed up to 6 Å on each side of the interface, and the same atoms of each slab alone, for up to three pairs of endings. The values are those of the pair with the highest work of separation less the cost of its two cuts, which is the potential's less what the bare slabs gain in DFT. Band edges are those of the unstrained bulk crystals in HSE06, plus any spin–orbit shift from r²SCAN in VASP, lined up by the atoms' potentials in each slab's middle, and followed to the interface along any field there.", "check_against_measurements": {"summary": "The valence offsets were compared with published measurements on 103 pairs, whatever face was measured, and the conduction offsets on 40, many of them derived from measured gaps. They were 0.91 and 0.93 eV off (root mean square). Half of the valence offsets were within 0.38 eV, but 19 missed by over 1 eV, and the worst by 3.9 eV. Sorted afterwards, those with a face that is said to be made neutral by a partly filled plane, or with a warning of a field, did no better than predicting no change, and those with a gap of over 6 eV were about 1.2 eV off. The work and the dipole are unchecked. About a fifth of the library was added after this comparison: most of its magnets, ordered alloys and semimetals, every crystal of over 24 atoms, and those with Pr, Nd or a noble gas.", "properties": {"valence offset": {"bar": "missed, with a mean error in a change of 0.92 eV, against a bar of 0.35 and 1.76 for predicting no change", "least_change_taken_as_resolved": "0.95 eV"}, "conduction offset": {"bar": "missed, with a mean error in a change of 0.70 eV, against a bar of 0.35 and 1.42 for predicting no change", "least_change_taken_as_resolved": "0.95 eV"}}}, "known_limit": "Our DFT code often warns that a k-mesh, which is shifted off Γ, lacks the crystal's symmetry. For 107 bulk crystals with that warning, the HSE06 gaps were within 0.1 eV of VASP's. Its effect on the slabs is untested.", "warnings": ["Spin–orbit coupling may close or invert HgCdTe₂'s gap, which these edges don't allow for, so they may be out by a few tenths of an eV.", "Under this face, HgCdTe₂'s ordered cell has planes with unlike shares of Hg and Cd, where a random alloy's are alike. So its bare levels and the values belong to this ordering and ending, and needn't be the alloy's.", "HgCdTe₂ is a small ordered cell, which stands for a crystal whose mixed atoms are usually disordered. Its gap and band edges may differ from a random one's by a few tenths of an eV.", "Nothing tests how far the two crystals would react in time, or whether this interface could be grown. Other faces, endings or oxygen contents can give very different values."], "caution": "Some of these results are doubtful; see the notes after them.", "substrate": {"formula": "HgCdTe2", "space_group": "P-4m2", "lattice_lengths_A": [4.609, 4.609, 6.555], "face": "(100)", "cells_in_the_ending": 1, "outer_planes_before_relaxing": "CdTe, HgTe at 2.3 Å", "on_the_relaxed_bare_face": "each element's outermost atom lies at a depth of 0.0 Å for Te, 0.8 Å for Cd and 2.4 Å for Hg", "hse06_gap_eV": 0.43, "r2scan_rvv10_gap_without_spin_orbit_coupling_eV": 0.29, "spin_orbit_coupling_included": true, "bare_ionisation_energy_eV": 5.1, "bare_electron_affinity_eV": 4.67}, "film": {"formula": "InP", "space_group": "F-43m", "lattice_lengths_A": [5.886, 5.886, 5.886], "face": "(110)", "cells_in_the_ending": 1, "outer_planes_before_relaxing": "InP, InP at 2.1 Å", "on_the_relaxed_bare_face": "each element's outermost atom lies at a depth of 0.0 Å for P and 0.7 Å for In", "note": "The lattice lengths are the unstrained crystal's, and the bare levels the strained film's.", "hse06_gap_eV": 1.38, "r2scan_rvv10_gap_without_spin_orbit_coupling_eV": 1.06, "spin_orbit_coupling_included": true, "bare_ionisation_energy_eV": 5.5, "bare_electron_affinity_eV": 4.12}, "fit": "4 cells of InP(110) on 3 of HgCdTe₂(100), with [1-10] along [011], in 90.6 Å² and 148 atoms; the film is strained by −3.5% and −4.1% in the plane and +3.2% along its normal", "values": {"valence_offset_eV": -0.12, "conduction_offset_eV": 0.83, "work_of_separation_J_per_m2": 0.51, "shortest_distance_across_A": 2.49, "interface_dipole_eV": 0.28, "alignment": "between types I and II, as the two valence edges are nearly level"}, "standard_errors": {"valence_offset_eV": 0.08, "conduction_offset_eV": 0.08, "interface_dipole_eV": 0.13, "shortest_distance_across_A": 0.01}, "definitions": {"valence_offset_eV": "The film's valence edge less the substrate's.", "conduction_offset_eV": "The film's conduction edge less the substrate's.", "work_of_separation_J_per_m2": "The energy to part the interface into two relaxed slabs, with the film still strained.", "shortest_distance_across_A": "The shortest distance between an atom of the substrate and one of the film.", "interface_dipole_eV": "How far joining raises the film's levels against the substrate's, from where a common vacuum level puts them.", "standard_errors": "Rough allowances for tied endings, a field in a slab, charge in r²SCAN's bands or a semimetal's gap on the k-mesh. They aren't statistical, and leave out the method's own error."}, "search": ["the learned potential PET-MAD, with D3's dispersion, relaxed 32 placings of 2 pairs of endings, and has a work of separation of 0.52 J/m² for this one", "HgCdTe₂ ends, before relaxing and in one cell of its face, in CdTe, HgTe at 2.3 Å", "InP ends, before relaxing and in one cell of its face, in InP, InP at 2.1 Å", "HgCdTe₂'s indices are on its ordered cell's axes, and its (100) is the (110) face of its parent zincblende"], "other_endings": ["in the same DFT with HgCdTe₂ ending in HgTe, CdTe at 2.3 Å, which ranks 0.00 J/m² behind: valence offset −0.28 eV, conduction offset +0.67 eV, dipole +0.01 eV and work of separation 0.51 J/m², with a bare ionisation energy of 5.21 eV for HgCdTe₂ and P–Hg nearest across (its joined cell's furthest atom, of Hg, moved 1.38 Å; less sure, for a rearranged joined cell)", "another pair of endings ties with the first, in this ranking or in the potential's alone, so its values could have come first"], "bonding": "shortest distance across 2.49 Å (P–Te, the film's atom first); contacts within 1.17 times their covalent radii and 0.7 Å of both atoms' shortest: P–Te 1.1 per nm² at 2.49 Å, P–Cd 3.3 per nm² at 2.52–2.67 Å, In–Cd 1.1 per nm² at 2.71 Å, In–Te 2.2 per nm² at 2.84–2.88 Å", "structure": {"cell_A": [[4.609, 6.555, 0.0], [-9.218, 6.555, 0.0], [0.0, 0.0, 60.48]], "symbols": "Hg Te Cd Te Hg Te Cd Te Hg Te Cd Te Hg Te Cd Te Hg Te Cd Te Hg Te Cd Te Hg Te Cd Te Hg Te Cd Te Hg Te Cd Te Hg Te Cd Te Hg Te Cd Te Hg Te Cd Te Hg Te Cd Te Hg Te Cd Te Hg Te Cd Te In P In P In P In P In P In P In P In P In P In P In P In P In P In P In P In P In P In P In P In P In P In P In P In P In P In P In P In P In P In P In P In P In P In P In P In P In P In P In P In P In P In P In P In P", "substrate_atoms": 60, "positions_from_the_learned_potential_A": [[-4.61, 6.11, 8.58], [-2.31, 11.33, 7.78], [-2.3, 9.91, 10.22], [-4.61, 8.26, 10.32], [-4.61, 6.56, 12.6], [-2.3, 11.46, 12.6], [-2.3, 9.83, 14.91], [-4.61, 8.2, 14.91], [-4.61, 6.56, 17.21], [-2.3, 11.46, 17.21], [-2.3, 9.83, 19.52], [-4.61, 8.2, 19.52], [-4.61, 6.56, 21.82], [-2.3, 11.46, 21.82], [-2.3, 9.83, 24.12], [-4.61, 8.2, 24.12], [-4.65, 6.67, 26.53], [-6.89, 4.91, 26.4], [-2.31, 10.01, 28.8], [-3.74, 7.47, 29.17], [-4.61, 12.66, 8.58], [2.3, 4.78, 7.78], [2.31, 3.36, 10.22], [0.0, 1.7, 10.32], [0.0, 0.0, 12.6], [2.3, 4.91, 12.6], [2.3, 3.28, 14.91], [-0.0, 1.65, 14.91], [0.0, 0.0, 17.21], [2.3, 4.91, 17.21], [2.3, 3.28, 19.52], [-0.0, 1.65, 19.52], [0.0, 0.0, 21.82], [2.3, 4.91, 21.82], [2.3, 3.28, 24.12], [-0.0, 1.65, 24.12], [-4.63, 12.94, 26.23], [2.22, 4.98, 26.41], [1.73, 4.31, 29.13], [0.72, 1.68, 28.43], [-0.0, 6.11, 8.58], [-2.31, 4.78, 7.78], [-2.3, 3.36, 10.22], [0.0, 8.26, 10.32], [0.0, 6.56, 12.6], [-2.3, 4.91, 12.6], [-2.3, 3.28, 14.91], [0.0, 8.2, 14.91], [0.0, 6.56, 17.21], [-2.3, 4.91, 17.21], [-2.3, 3.28, 19.52], [0.0, 8.2, 19.52], [0.0, 6.56, 21.82], [-2.3, 4.91, 21.82], [-2.3, 3.28, 24.12], [0.0, 8.2, 24.12], [-0.26, 6.3, 26.13], [-2.41, 4.67, 26.6], [-1.96, 2.47, 28.53], [-0.11, 8.3, 28.27], [-0.13, 7.25, 52.02], [-4.84, 8.15, 52.7], [-3.92, 7.49, 50.38], [-1.55, 8.27, 50.25], [-0.44, 7.48, 48.12], [-4.98, 8.25, 48.17], [-3.92, 7.49, 46.0], [-1.55, 8.27, 46.0], [-0.46, 7.49, 43.86], [-5.01, 8.27, 43.86], [-3.92, 7.49, 41.71], [-1.55, 8.27, 41.71], [-0.46, 7.49, 39.56], [-5.01, 8.27, 39.56], [-3.92, 7.49, 37.41], [-1.55, 8.27, 37.41], [-0.5, 7.48, 35.23], [-4.97, 8.28, 35.27], [-3.97, 7.54, 33.07], [-1.55, 8.22, 33.02], [-0.2, 7.46, 30.99], [-5.2, 8.34, 31.0], [-4.74, 10.52, 52.02], [-0.23, 4.87, 52.7], [0.69, 4.21, 50.38], [3.06, 4.99, 50.25], [-5.05, 10.75, 48.12], [-0.37, 4.98, 48.17], [0.69, 4.22, 46.0], [3.06, 4.99, 46.0], [-5.07, 10.77, 43.86], [-0.4, 4.99, 43.86], [0.69, 4.22, 41.71], [3.06, 4.99, 41.71], [-5.07, 10.77, 39.56], [-0.4, 4.99, 39.56], [0.69, 4.22, 37.41], [3.06, 4.99, 37.41], [-5.05, 10.77, 35.29], [-0.4, 4.98, 35.24], [0.75, 4.24, 33.09], [3.11, 5.0, 33.18], [-5.33, 10.95, 30.8], [-0.23, 4.97, 30.83], [-2.43, 3.97, 52.02], [-2.53, 11.42, 52.7], [-1.62, 10.77, 50.38], [-3.85, 4.99, 50.25], [-2.75, 4.2, 48.12], [-2.68, 11.53, 48.17], [-1.61, 10.77, 46.0], [-3.85, 4.99, 46.0], [-2.77, 4.22, 43.86], [-2.7, 11.55, 43.86], [-1.61, 10.77, 41.71], [-3.85, 4.99, 41.71], [-2.77, 4.22, 39.56], [-2.7, 11.55, 39.56], [-1.61, 10.77, 37.41], [-3.85, 4.99, 37.41], [-2.79, 4.23, 35.28], [-2.67, 11.54, 35.25], [-1.73, 10.71, 33.04], [-3.97, 5.04, 33.17], [-2.45, 4.1, 31.47], [-2.83, 11.36, 30.87], [-7.04, 7.25, 52.02], [2.08, 8.15, 52.7], [2.99, 7.49, 50.38], [0.76, 1.71, 50.25], [-7.36, 7.48, 48.12], [1.93, 8.25, 48.17], [3.0, 7.49, 46.0], [0.76, 1.72, 46.0], [-7.37, 7.49, 43.86], [1.91, 8.27, 43.86], [3.0, 7.49, 41.71], [0.76, 1.72, 41.71], [-7.37, 7.49, 39.56], [1.91, 8.27, 39.56], [3.0, 7.49, 37.41], [0.76, 1.72, 37.41], [-7.33, 7.49, 35.28], [1.87, 8.29, 35.3], [3.11, 7.49, 33.26], [0.87, 1.72, 33.11], [-7.5, 7.29, 30.9], [2.17, 8.23, 31.04]], "relaxed_positions_A": [[-4.61, 6.11, 8.58], [-2.31, 11.33, 7.78], [-2.3, 9.91, 10.22], [-4.61, 8.26, 10.32], [-4.61, 6.56, 12.6], [-2.3, 11.46, 12.6], [-2.3, 9.83, 14.91], [-4.61, 8.2, 14.91], [-4.61, 6.56, 17.21], [-2.3, 11.46, 17.21], [-2.3, 9.83, 19.52], [-4.61, 8.2, 19.52], [-4.61, 6.56, 21.82], [-2.3, 11.46, 21.82], [-2.3, 9.83, 24.12], [-4.61, 8.2, 24.12], [-4.68, 6.67, 26.55], [-6.93, 4.92, 26.38], [-2.3, 10.0, 28.78], [-3.72, 7.44, 29.17], [-4.61, 12.66, 8.58], [2.3, 4.78, 7.78], [2.31, 3.36, 10.22], [0.0, 1.7, 10.32], [0.0, 0.0, 12.6], [2.3, 4.91, 12.6], [2.3, 3.28, 14.91], [0.0, 1.65, 14.91], [0.0, 0.0, 17.21], [2.3, 4.91, 17.21], [2.3, 3.28, 19.52], [0.0, 1.65, 19.52], [0.0, 0.0, 21.82], [2.3, 4.91, 21.82], [2.3, 3.28, 24.12], [0.0, 1.65, 24.12], [-4.67, 12.97, 26.29], [2.19, 5.0, 26.38], [1.77, 4.4, 29.14], [0.78, 1.72, 28.39], [-0.0, 6.11, 8.58], [-2.31, 4.78, 7.78], [-2.3, 3.36, 10.22], [0.0, 8.26, 10.32], [0.0, 6.56, 12.6], [-2.3, 4.91, 12.6], [-2.3, 3.28, 14.91], [0.0, 8.2, 14.91], [0.0, 6.56, 17.21], [-2.3, 4.91, 17.21], [-2.3, 3.28, 19.52], [0.0, 8.2, 19.52], [0.0, 6.56, 21.82], [-2.3, 4.91, 21.82], [-2.3, 3.28, 24.12], [0.0, 8.2, 24.12], [-0.31, 6.32, 26.17], [-2.43, 4.66, 26.6], [-1.92, 2.42, 28.55], [-0.09, 8.32, 28.25], [-0.12, 7.24, 52.03], [-4.83, 8.14, 52.71], [-3.91, 7.49, 50.39], [-1.54, 8.26, 50.26], [-0.44, 7.47, 48.12], [-4.97, 8.25, 48.18], [-3.91, 7.49, 46.01], [-1.54, 8.27, 46.01], [-0.45, 7.49, 43.86], [-5.0, 8.27, 43.86], [-3.91, 7.49, 41.72], [-1.54, 8.27, 41.71], [-0.45, 7.49, 39.57], [-5.0, 8.27, 39.57], [-3.91, 7.49, 37.42], [-1.54, 8.27, 37.42], [-0.49, 7.47, 35.24], [-4.96, 8.28, 35.27], [-3.96, 7.53, 33.08], [-1.55, 8.22, 33.03], [-0.2, 7.45, 31.0], [-5.17, 8.32, 30.99], [-4.73, 10.52, 52.03], [-0.22, 4.86, 52.71], [0.7, 4.21, 50.39], [3.07, 4.99, 50.26], [-5.05, 10.75, 48.12], [-0.36, 4.97, 48.18], [0.7, 4.21, 46.01], [3.07, 4.99, 46.01], [-5.06, 10.77, 43.86], [-0.39, 4.99, 43.86], [0.7, 4.21, 41.72], [3.07, 4.99, 41.71], [-5.06, 10.77, 39.57], [-0.39, 4.99, 39.57], [0.7, 4.21, 37.42], [3.07, 4.99, 37.42], [-5.06, 10.77, 35.29], [-0.39, 4.97, 35.23], [0.74, 4.25, 33.06], [3.12, 4.99, 33.15], [-5.3, 10.92, 30.79], [-0.25, 4.96, 30.79], [-2.42, 3.97, 52.03], [-2.53, 11.42, 52.71], [-1.61, 10.77, 50.39], [-3.84, 4.99, 50.26], [-2.74, 4.2, 48.12], [-2.67, 11.53, 48.18], [-1.61, 10.77, 46.01], [-3.85, 4.99, 46.01], [-2.76, 4.21, 43.86], [-2.69, 11.55, 43.86], [-1.61, 10.77, 41.72], [-3.85, 4.99, 41.71], [-2.76, 4.21, 39.57], [-2.69, 11.55, 39.57], [-1.61, 10.77, 37.42], [-3.85, 4.99, 37.42], [-2.77, 4.22, 35.29], [-2.68, 11.54, 35.25], [-1.73, 10.71, 33.05], [-3.97, 5.03, 33.19], [-2.47, 4.11, 31.47], [-2.8, 11.36, 30.84], [-7.03, 7.24, 52.03], [2.08, 8.14, 52.71], [3.0, 7.49, 50.39], [0.76, 1.71, 50.26], [-7.35, 7.47, 48.12], [1.94, 8.25, 48.18], [3.0, 7.49, 46.01], [0.76, 1.71, 46.01], [-7.37, 7.49, 43.86], [1.92, 8.27, 43.86], [3.0, 7.49, 41.72], [0.76, 1.71, 41.71], [-7.37, 7.49, 39.57], [1.92, 8.27, 39.57], [3.0, 7.49, 37.42], [0.76, 1.71, 37.42], [-7.33, 7.49, 35.27], [1.89, 8.28, 35.29], [3.13, 7.49, 33.25], [0.88, 1.72, 33.09], [-7.49, 7.29, 30.88], [2.17, 8.24, 31.03]], "largest_force_eV_per_A": 0.035}, "notes_on_the_results": {"warnings": ["The joined cell has rearranged, moving an atom of Cd in HgCdTe₂ by 1.3 Å, and another search could end elsewhere."]}, "run_times": ["structure search with the learned potential PET-MAD and D3 (148 atoms): 284 s on 16 vCPUs (AMD EPYC).", "r²SCAN+rVV10 potentials and edges of a bulk crystal in our DFT code, 2 runs (2 to 4 atoms): 4 to 13 s each on 16 vCPUs (AMD EPYC, Intel Xeon).", "HSE06 band edges of a bulk crystal in our DFT code, 2 runs (2 to 4 atoms): 8 to 19 s each on 16 vCPUs (AMD EPYC, Intel Xeon).", "r²SCAN+rVV10 relaxation of a slab in our DFT code, 5 runs (60 to 148 atoms): 76 to 368 s each on 16 vCPUs (AMD EPYC, Intel Xeon).", "r²SCAN+rVV10 single point of a slab in our DFT code, 5 runs (60 to 148 atoms): 41 to 694 s each on 16 vCPUs (AMD EPYC, Intel Xeon)."]}